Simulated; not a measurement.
{"formula": "La5Sn2P2", "space_group": "Cmce", "property": "Bader charges", "method": {"name": "r²SCAN+rVV10, with Bader's analysis of the density", "program": "our DFT code", "known_error": "In our tests on over 100 crystals, our DFT code's and VASP's mean charges of an element differed by 0.01 e in the median, and by about 0.3 e at most, in perchlorates, where our DFT code's match a calculation with all the electrons."}, "notes": ["Sites are numbered by element in the order of the structure's list, and are given only where an element's atoms differ by 0.05 e or more.", "A Bader charge is not an oxidation state: in a salt it's usually smaller, and in an alloy it also counts how the atoms share the space.", "Our own script averages the atoms' charges, and gives any maximum of the density on a bond between two like atoms of a non-metal or metalloid to those atoms.", "Electrons between the atoms, as in an electride, count as an atom's unless the density has a maximum there.", "The values leave out spin–orbit coupling."], "structure": {"cell": {"a": 15.366, "b": 8.185, "c": 8.363}, "sites": [["La", "4a", 0, 0, 0], ["La", "16g", 0.1498, 0.1756, 0.3372], ["Sn", "8f", 0, 0.125, 0.627], ["P", "8d", 0.1976, 0, 0]], "relaxed_in": "r²SCAN+rVV10", "starting_structure": "a guess, made by putting other elements into a known structure and scaling its cell"}, "values": {"mean_charges_e": {"La": 1.35, "Sn": -1.54, "P": -1.83}, "charges_of_unlike_sites_e": {"La1": 1.29, "La2": 1.36}, "mean_basin_volumes_Å3": {"La": 24.8, "Sn": 36.3, "P": 33.2}}, "ground_state": {"method": "r²SCAN+rVV10", "program": "our DFT code", "energy_above_hull_meV_per_atom": 75, "magnetic_order": "none"}, "run_times": {"this_property": ["Our DFT code, r²SCAN+rVV10 single point with Bader charges (18 atoms, 180 k-points): 34 s on 16 vCPUs (Intel Xeon)."]}}